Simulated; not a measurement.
{"material": "amorphous As₃₈Si₁₄Se₃₇Te₁₁", "family": "chalcogenide glasses", "design": {"Ge": 0, "As": 38, "Sb": 0, "Si": 14, "Ga": 0, "chalcogens": {"Se": 77, "Te": 23}}, "nominal_atomic_percent": {"As": 38, "Si": 14, "Se": 36.96, "Te": 11.04}, "method": "One small cell of this glass, which a learned potential quenched from the melt. r²SCAN-D3 in the DFT code relaxed the atoms without spin, in a cell whose volume the potential had set, and HSE06 was run on the result. A gap lies between a cell's highest filled and lowest empty levels at Γ. The gap without tail states leaves about four orbitals per hundred atoms out of each band. The formation energy is from the elements' crystals, with no correction. The quench is many orders of magnitude faster than any real melt's, and the glass has no hydrogen or pores, so a deposited film may be denser or lighter. This composition may crystallise or unmix when it is really melted. In tests r²SCAN-D3 lowered the potential's resting cells by 20 to 75 meV/atom, so the potential's structures are approximate.", "check_against_measurements": "None of these values has been checked against measurements.", "atoms_in_the_cell": {"As": 30, "Se": 29, "Si": 11, "Te": 8}, "shows_crystalline_order": false, "formation_energy_ev_per_atom": -0.087, "r2scan_gap_ev": 0.576, "r2scan_gap_without_tail_states_ev": 1.588, "hse06_gap_ev": 0.969, "hse06_gap_without_tail_states_ev": 2.04, "relaxation": {"converged": true, "steps": 16, "energy_change_ev": -1.589, "largest_force_left_ev_per_angstrom": 0.051}, "structure_from_the_learned_potential": {"cubic_cell_side_angstrom": 13.481, "positions_angstrom": {"As": [[7.362, 8.46, 10.44], [1.056, 1.151, 4.744], [4.324, 4.067, 11.492], [6.43, 7.271, 12.465], [10.34, 2.874, 10.317], [13.273, 12.971, 7.763], [10.561, 10.744, 4.521], [3.41, 8.349, 5.775], [12.898, 0.798, 9.878], [9.794, 5.276, 10.39], [12.159, 2.378, 1.503], [12.621, 2.908, 12.619], [8.671, 12.007, 10.774], [8.807, 1.569, 8.813], [6.65, 4.982, 11.528], [9.886, 11.773, 6.743], [12.169, 2.848, 8.623], [5.587, 6.238, 3.679], [9.821, 9.988, 0.347], [12.209, 10.518, 0.804], [1.908, 9.864, 7.032], [7.558, 0.807, 10.835], [9.304, 12.344, 13.198], [8.289, 10.306, 3.329], [13.053, 9.214, 12.324], [12.348, 4.778, 2.2], [0.318, 11.18, 11.032], [1.583, 2.404, 12.632], [11.984, 6.326, 9.796], [2.288, 1.986, 6.816]], "Se": [[13.337, 11.156, 4.695], [6.929, 9.014, 6.372], [1.507, 0.699, 0.885], [4.814, 11.624, 4.52], [13.369, 6.515, 5.941], [5.305, 7.874, 9.175], [2.375, 10.019, 2.232], [9.743, 2.666, 1.176], [5.468, 0.314, 9.763], [1.916, 5.948, 3.153], [8.909, 6.557, 1.444], [1.703, 1.062, 10.582], [3.29, 11.187, 8.589], [3.98, 3.886, 9.093], [5.565, 8.418, 2.613], [4.541, 1.192, 6.468], [2.887, 6.029, 11.611], [7.798, 12.849, 6.096], [11.312, 0.231, 6.528], [0.148, 4.543, 9.463], [12.464, 8.43, 2.166], [10.547, 8.513, 5.492], [3.47, 9.58, 12.09], [11.539, 12.989, 12.942], [9.174, 4.627, 4.387], [6.705, 10.693, 11.175], [7.318, 3.273, 8.028], [12.996, 3.056, 4.903], [2.873, 4.22, 6.121]], "Si": [[7.974, 6.385, 3.537], [9.977, 4.684, 2.244], [0.55, 9.411, 3.485], [6.915, 10.981, 5.145], [2.226, 10.002, 10.23], [1.442, 7.623, 4.68], [3.991, 9.607, 3.821], [4.427, 7.667, 11.266], [8.411, 8.382, 4.705], [1.021, 4.779, 4.955], [5.343, 2.163, 8.405]], "Te": [[6.785, 3.634, 0.322], [10.147, 6.063, 7.939], [10.543, 8.96, 11.538], [2.559, 2.042, 2.782], [12.306, 10.803, 8.897], [4.704, 4.897, 1.566], [1.499, 8.003, 8.894], [12.655, 5.455, 13.194]]}}, "structure_relaxed_by_dft": {"cubic_cell_side_angstrom": 13.481, "positions_angstrom": {"As": [[7.143, 8.596, 10.857], [1.201, 1.111, 4.574], [4.165, 4.077, 11.242], [6.233, 7.206, 12.759], [10.262, 2.876, 10.46], [13.398, 13.2, 7.796], [10.695, 10.604, 4.997], [3.54, 8.352, 5.694], [12.894, 0.88, 9.953], [9.56, 5.238, 10.228], [11.994, 2.102, 1.504], [12.545, 2.613, 12.646], [8.367, 12.068, 11.091], [8.734, 1.449, 9.12], [6.493, 5.023, 11.584], [9.933, 11.955, 7.073], [11.99, 2.883, 8.698], [5.708, 6.526, 3.581], [9.72, 9.913, 0.17], [12.06, 10.638, 0.632], [1.972, 9.847, 7.05], [7.465, 0.98, 11.208], [9.198, 12.331, 13.38], [8.808, 10.367, 3.326], [12.872, 9.281, 12.177], [12.322, 4.543, 2.164], [0.318, 11.224, 10.922], [1.532, 2.291, 12.756], [11.678, 6.35, 9.611], [2.372, 2.066, 6.579]], "Se": [[12.916, 11.303, 4.452], [7.182, 9.082, 6.272], [1.812, 0.321, 0.709], [5.13, 11.737, 4.368], [0.297, 6.379, 6.095], [5.29, 7.865, 9.425], [2.283, 10.529, 2.596], [9.598, 2.511, 1.08], [5.261, 0.742, 10.296], [1.867, 6.117, 3.007], [9.135, 6.495, 1.35], [1.714, 1.41, 10.511], [3.316, 11.159, 8.582], [3.989, 4.1, 8.805], [5.641, 8.692, 2.486], [4.483, 0.942, 6.765], [2.732, 5.961, 11.686], [7.975, 12.908, 6.035], [11.342, 0.337, 6.594], [13.37, 4.585, 9.611], [12.502, 8.443, 2.013], [10.793, 8.302, 5.542], [3.262, 9.515, 12.204], [11.36, 12.969, 12.642], [8.925, 4.498, 4.234], [6.41, 10.774, 11.701], [7.309, 3.096, 8.118], [13.291, 3.082, 4.893], [3.348, 3.971, 5.418]], "Si": [[8.079, 6.428, 3.38], [9.972, 4.492, 2.147], [0.413, 9.423, 3.444], [7.198, 11.005, 5.012], [2.218, 9.955, 10.213], [1.507, 7.704, 4.646], [4.079, 9.738, 3.855], [4.301, 7.593, 11.462], [8.663, 8.364, 4.629], [1.345, 4.798, 4.825], [5.256, 2.21, 8.527]], "Te": [[6.574, 3.561, 0.289], [9.976, 5.775, 7.722], [10.432, 9.13, 11.195], [2.826, 1.695, 2.608], [12.601, 10.85, 8.654], [4.721, 4.841, 1.834], [1.718, 7.897, 8.849], [12.532, 5.211, 13.112]]}}, "run_times": ["a learned potential's quench at 0.5 K/ps in LAMMPS, 4 melts to a run, 4 runs (400 atoms): 4,785 to 5,767 s each on 4 vCPUs (AMD EPYC).", "a learned potential's quench of 6 small cells in LAMMPS (79 atoms): 261 s on 4 vCPUs (AMD EPYC).", "r²SCAN-D3 relaxation, 6 runs (78 to 80 atoms): 95 to 400 s each on 16 vCPUs (AMD EPYC, Intel Xeon).", "r²SCAN-D3 single point, 6 runs (78 to 80 atoms): 10 to 20 s each on 16 vCPUs (AMD EPYC, Intel Xeon).", "HSE06 single point, 6 runs (78 to 80 atoms): 26 to 78 s each on 16 vCPUs (AMD EPYC, Intel Xeon)."]}